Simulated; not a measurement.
{"material": "P4₂/mnm RuO₂(100) on C2/m BaBiO₃(111)", "family": "metals on semiconductors and insulators", "design": {"substrate": "BaBiO3", "film": "RuO2", "fit": 1}, "method": "One abrupt interface between two stoichiometric slabs in vacuum, at 0 K, with the film strained to the substrate. Indices are on the axes of each space group's standard setting. Each crystal was relaxed beforehand in r²SCAN+rVV10 in VASP. The learned potential PET-MAD ranked its faces and endings, and with D3 chose the arrangement, and but for magnetic metals and some other magnets set the film's thinning and inner displacements and each slab's far face, which DFT holds as they are. r²SCAN+rVV10 in our DFT code (PAW, 480 eV, dipole correction) relaxed up to 6 Å on each side of the interface, and the same atoms of each slab alone, for up to three pairs of endings. The values are those of the pair with the highest work of separation less the cost of its two cuts, which is the potential's less what the bare slabs gain in DFT. Band edges are those of the unstrained bulk crystals in HSE06, plus any spin–orbit shift from r²SCAN in VASP, lined up by the atoms' potentials in each slab's middle, and followed to the interface along any field there.", "check_against_measurements": {"summary": "The barriers were compared with published measurements on 249 pairs, whatever face was measured and with a pair's two barriers related by its measured gap, and were 0.45 eV off for electrons and 0.53 for holes (root mean square), with the largest misses on wide gaps. Their differences between two substrates under one metal beat predicting none, though for electrons only narrowly without the gaps of over 5 eV, but those between two metals on one substrate didn't: they were 0.44 eV off against 0.38, though 70% of those measured at 0.2 eV or more had the right sign. The works were compared with those of 62 pairs, mostly from liquid drops on ceramics or glass and then raised by 28% (the median by which the solid metals' calculated surface energies exceed their liquids' measured surface tensions), and were 0.76 J/m² too high on average, most of all on nitrides, SiC and diamond, and their differences were worse than predicting none (1.04 against 0.54 J/m²). The dipole is unchecked. Where two metals' barriers were calculated to differ by 0.65 eV or more, the measured difference was typically a third of that, so a ranking of metals is the calculation's, and may not hold in real contacts. The 25 electron barriers that were calculated at 0.6 eV or less, with 1.5 eV or more for holes, were 0.5 eV too low on average. About a fifth of the library was added after this comparison: most of its magnets, ordered alloys and semimetals, every crystal of over 24 atoms, and those with Pr, Nd or a noble gas. Eleven electron barriers with those metals, seven of them Cr's, were then 0.77 eV off, or 0.43 without Cr on BN, which was 2.2 eV too low. Three more were stopped unfinished.", "properties": {"electron barrier": {"bar": "missed, with an error in a change of substrate of 0.63 eV, against a bar of 0.40 and 1.31 for predicting no change", "least_change_taken_as_resolved": "0.65 eV"}, "hole barrier": {"bar": "missed, with an error in a change of substrate of 0.80 eV, against a bar of 0.40 and 1.71 for predicting no change", "least_change_taken_as_resolved": "0.8 eV"}}, "failed": {"a barrier's change between two metals on one substrate": "an error of 0.44 eV, against a bar of 0.40 and 0.38 for predicting no change", "work of separation": "an error in a change of 1.04 J/m², against a bar of 0.45 and 0.54 for predicting no change"}}, "known_limit": "Against measurements of liquid metals on crystals with a gap, this method's works of separation did worse than predicting no change. They are those of ideal, clean faces, and can be many times the measured ones, above all on diamond, SiC and nitrides. Our DFT code often warns that a k-mesh, which is shifted off Γ, lacks the crystal's symmetry. For 107 bulk crystals with that warning, the HSE06 gaps were within 0.1 eV of VASP's. Its effect on the slabs is untested.", "warnings": ["Spin–orbit coupling may close or invert BaBiO₃'s gap, which these edges don't allow for, so they may be out by a few tenths of an eV.", "Nothing tests how far the two crystals would react in time, or whether this interface could be grown. Other faces, endings or oxygen contents can give very different values."], "caution": "Some of these results are doubtful; see the notes after them.", "substrate": {"formula": "BaBiO3", "space_group": "C2/m", "lattice_lengths_A": [10.615, 6.133, 6.196], "face": "(111)", "cells_in_the_ending": 1, "outer_planes_before_relaxing": "O, O at 0.5 Å, Ba₂Bi₂O at 1.8 Å, O at 2.1 Å (the cut goes through a plane of O₂, and leaves it partly filled, with O)", "on_the_relaxed_bare_face": "each element's outermost atom lies at a depth of 0.0 Å for O, 1.2 Å for Ba and 1.2 Å for Bi", "hse06_gap_eV": 0.59, "r2scan_rvv10_gap_without_spin_orbit_coupling_eV": 0.24, "spin_orbit_coupling_included": true, "bare_ionisation_energy_eV": 5.19, "bare_electron_affinity_eV": 4.6}, "film": {"formula": "RuO2", "space_group": "P4_2/mnm", "lattice_lengths_A": [4.469, 4.469, 3.11], "face": "(100)", "cells_in_the_ending": 1, "outer_planes_before_relaxing": "O, Ru at 0.9 Å, O at 1.7 Å, O at 2.2 Å", "on_the_relaxed_bare_face": "each element's outermost atom lies at a depth of 0.0 Å for O and 1.0 Å for Ru", "note": "The lattice lengths are the unstrained crystal's, and the bare levels the strained film's.", "bare_work_function_eV": 5.82}, "fit": "4 cells of RuO₂(100) on 1 of BaBiO₃(111), with [001] along [1-10], in 53.4 Å² and 152 atoms; the film is strained by −1.4% and −2.5% in the plane and +2.3% along its normal", "values": {"electron_barrier_eV": 0.21, "hole_barrier_eV": 0.38, "work_of_separation_J_per_m2": 1.53, "shortest_distance_across_A": 1.9, "interface_dipole_eV": 1.0}, "standard_errors": {"work_of_separation_J_per_m2": 0.04, "electron_barrier_eV": 0.02, "hole_barrier_eV": 0.02, "interface_dipole_eV": 0.04, "shortest_distance_across_A": 0.03}, "definitions": {"electron_barrier_eV": "The substrate's conduction edge less the Fermi level.", "hole_barrier_eV": "The Fermi level less the substrate's valence edge.", "work_of_separation_J_per_m2": "The energy to part the interface into two relaxed slabs, with the film still strained.", "shortest_distance_across_A": "The shortest distance between an atom of the substrate and one of the film.", "interface_dipole_eV": "How far joining raises the film's levels against the substrate's, from where a common vacuum level puts them.", "standard_errors": "Rough allowances for tied endings, a field in a slab, charge in r²SCAN's bands or a semimetal's gap on the k-mesh. They aren't statistical, and leave out the method's own error."}, "search": ["the learned potential PET-MAD, with D3's dispersion, relaxed 32 placings of 2 pairs of endings, and has a work of separation of 1.60 J/m² for this one", "BaBiO₃ ends, before relaxing and in one cell of its face, in O, O at 0.5 Å, Ba₂Bi₂O at 1.8 Å, O at 2.1 Å (the cut goes through a plane of O₂, and leaves it partly filled, with O)", "RuO₂ ends, before relaxing and in one cell of its face, in O, Ru at 0.9 Å, O at 1.7 Å, O at 2.2 Å"], "other_endings": ["in the same DFT with BaBiO₃ ending in O₂, Ba₂Bi₂O at 1.3 Å, O at 1.6 Å, O₂ at 2.7 Å, which ranks 0.01 J/m² behind: electron barrier 0.17 eV, hole barrier 0.42 eV, dipole +1.09 eV and work of separation 1.46 J/m², with a bare ionisation energy of 5.14 eV for BaBiO₃ and Ru–O nearest across (its joined cell's furthest atom, of O, moved 0.74 Å)", "another pair of endings ties with the first, in this ranking or in the potential's alone, so its values could have come first"], "bonding": "shortest distance across 1.90 Å (Ru–O, the film's atom first); contacts within 1.17 times their covalent radii and 0.7 Å of both atoms' shortest: Ru–O 3.7 per nm² at 1.90–1.95 Å, O–Ba 3.7 per nm² at 2.58–2.59 Å", "structure": {"cell_A": [[6.13, 0.0, 0.0], [0.037, 8.718, 0.0], [0.0, 0.0, 51.84]], "symbols": "O O O Ba Bi Bi Ba O O O O O O Ba Bi Bi Ba O O O O O O Ba Bi Bi Ba O O O O O O Ba Bi Bi Ba O O O O O O Ba Bi Bi Ba O O O O O O Ba Bi Bi Ba O O O O O O Ba Bi Bi Ba O O O O O O Ba Bi Bi Ba O O O O Ru O O Ru O O Ru O O Ru O O Ru O O Ru O O Ru O O Ru O O Ru O O Ru O O Ru O O Ru O O Ru O O Ru O O Ru O O Ru O O Ru O O Ru O O Ru O O Ru O O Ru O O Ru O O Ru O O Ru O", "substrate_atoms": 80, "positions_from_the_learned_potential_A": [[1.43, 4.09, 6.73], [4.74, 4.22, 6.92], [3.19, 2.05, 8.26], [6.05, 2.25, 7.85], [3.01, 4.15, 7.95], [3.04, 8.53, 8.01], [0.03, 6.04, 7.96], [2.83, 6.24, 8.33], [4.97, 8.45, 8.8], [1.22, 3.91, 9.45], [1.94, 8.62, 9.79], [4.28, 4.21, 9.82], [0.09, 6.27, 10.82], [2.95, 6.28, 11.04], [6.07, 8.51, 10.97], [6.02, 4.18, 11.06], [2.95, 2.06, 11.03], [5.82, 2.09, 11.24], [1.62, 4.17, 12.27], [4.23, 8.23, 12.41], [4.78, 4.51, 12.73], [1.26, 8.57, 12.87], [3.2, 1.94, 13.85], [6.01, 2.0, 14.08], [2.97, 4.2, 14.11], [2.99, 8.56, 14.11], [6.06, 6.41, 14.14], [2.75, 6.47, 14.37], [4.72, 8.56, 15.34], [1.16, 3.9, 15.49], [1.72, 0.18, 15.81], [4.33, 4.24, 15.95], [0.17, 6.33, 16.93], [2.99, 6.39, 17.16], [6.08, 8.59, 17.19], [6.06, 4.24, 17.19], [3.0, 2.08, 17.21], [5.82, 2.14, 17.44], [1.66, 4.23, 18.42], [4.27, 8.29, 18.56], [4.83, 4.57, 18.89], [1.31, 8.63, 19.03], [3.24, 2.0, 20.01], [6.06, 2.06, 20.24], [3.02, 4.27, 20.26], [3.04, 8.62, 20.26], [6.11, 6.47, 20.29], [2.79, 6.53, 20.52], [4.77, 8.62, 21.5], [1.21, 3.96, 21.64], [1.77, 0.24, 21.96], [4.37, 4.3, 22.11], [0.22, 6.39, 23.08], [3.03, 6.45, 23.31], [6.12, 8.66, 23.34], [6.1, 4.3, 23.34], [3.04, 2.15, 23.37], [5.86, 2.2, 23.6], [1.71, 4.29, 24.58], [4.31, 8.35, 24.72], [4.87, 4.63, 25.04], [1.35, 8.69, 25.18], [3.25, 2.03, 26.26], [6.09, 2.09, 26.41], [3.02, 4.35, 26.44], [3.05, 8.66, 26.4], [6.13, 6.55, 26.4], [2.83, 6.57, 26.58], [4.66, 8.57, 27.81], [1.13, 4.17, 27.65], [1.67, 0.22, 28.08], [4.24, 4.44, 28.55], [0.23, 6.58, 29.05], [3.05, 6.74, 29.44], [6.13, 8.69, 29.5], [6.13, 4.34, 29.44], [3.12, 2.05, 29.42], [5.83, 2.08, 29.13], [4.39, 8.6, 30.89], [1.58, 8.55, 30.99], [4.45, 7.9, 45.11], [5.98, 7.32, 44.17], [4.45, 6.35, 43.32], [5.99, 8.55, 42.75], [4.42, 0.7, 41.87], [5.98, 5.92, 40.98], [4.45, 8.1, 40.46], [5.98, 7.25, 39.57], [4.45, 6.46, 38.64], [5.99, 8.63, 38.22], [4.42, 0.72, 37.3], [5.98, 5.96, 36.36], [4.46, 8.14, 35.85], [5.99, 7.32, 34.92], [4.44, 6.45, 34.05], [6.01, 8.58, 33.4], [4.43, 0.84, 32.54], [5.93, 5.59, 31.8], [4.43, 3.54, 45.11], [5.97, 2.96, 44.17], [4.43, 1.99, 43.32], [5.97, 4.19, 42.75], [4.44, 5.06, 41.87], [5.96, 1.56, 40.98], [4.43, 3.74, 40.46], [5.96, 2.9, 39.57], [4.43, 2.1, 38.64], [5.97, 4.27, 38.22], [4.44, 5.11, 37.27], [5.96, 1.55, 36.43], [4.43, 3.72, 35.92], [5.96, 2.85, 35.05], [4.43, 1.99, 34.18], [5.96, 4.22, 33.69], [4.4, 5.06, 32.82], [5.98, 1.79, 31.97], [1.38, 7.9, 45.11], [2.92, 7.32, 44.17], [1.39, 6.35, 43.32], [2.93, 8.55, 42.75], [1.36, 0.7, 41.87], [2.91, 5.92, 40.98], [1.39, 8.1, 40.46], [2.92, 7.25, 39.57], [1.39, 6.46, 38.64], [2.93, 8.63, 38.22], [1.36, 0.72, 37.3], [2.91, 5.96, 36.36], [1.38, 8.15, 35.84], [2.92, 7.32, 34.94], [1.39, 6.45, 34.04], [2.96, 8.59, 33.47], [1.39, 0.84, 32.57], [2.88, 5.44, 31.66], [1.37, 3.54, 45.11], [2.9, 2.96, 44.17], [1.37, 1.99, 43.32], [2.91, 4.19, 42.75], [1.38, 5.06, 41.87], [2.89, 1.56, 40.98], [1.37, 3.74, 40.46], [2.9, 2.9, 39.57], [1.37, 2.1, 38.64], [2.91, 4.27, 38.22], [1.37, 5.11, 37.27], [2.89, 1.54, 36.43], [1.37, 3.72, 35.92], [2.9, 2.85, 35.05], [1.36, 1.99, 34.19], [2.89, 4.2, 33.71], [1.37, 5.06, 32.81], [2.91, 1.95, 32.01]], "relaxed_positions_A": [[1.43, 4.09, 6.73], [4.74, 4.22, 6.92], [3.19, 2.05, 8.26], [6.05, 2.25, 7.85], [3.01, 4.15, 7.95], [3.04, 8.53, 8.01], [0.03, 6.04, 7.96], [2.83, 6.24, 8.33], [4.97, 8.45, 8.8], [1.22, 3.91, 9.45], [1.94, 8.62, 9.79], [4.28, 4.21, 9.82], [0.09, 6.27, 10.82], [2.95, 6.28, 11.04], [6.07, 8.51, 10.97], [6.02, 4.18, 11.06], [2.95, 2.06, 11.03], [5.82, 2.09, 11.24], [1.62, 4.17, 12.27], [4.23, 8.23, 12.41], [4.78, 4.51, 12.73], [1.26, 8.57, 12.87], [3.2, 1.94, 13.85], [6.01, 2.0, 14.08], [2.97, 4.2, 14.11], [2.99, 8.56, 14.11], [6.06, 6.41, 14.14], [2.75, 6.47, 14.37], [4.72, 8.56, 15.34], [1.16, 3.9, 15.49], [1.72, 0.18, 15.81], [4.33, 4.24, 15.95], [0.17, 6.33, 16.93], [2.99, 6.39, 17.16], [6.08, 8.59, 17.19], [6.06, 4.24, 17.19], [3.0, 2.08, 17.21], [5.82, 2.14, 17.44], [1.66, 4.23, 18.42], [4.27, 8.29, 18.56], [4.83, 4.57, 18.89], [1.31, 8.63, 19.03], [3.24, 2.0, 20.01], [6.06, 2.06, 20.24], [3.02, 4.27, 20.26], [3.04, 8.62, 20.26], [6.11, 6.47, 20.29], [2.79, 6.53, 20.52], [4.77, 8.62, 21.5], [1.21, 3.96, 21.64], [1.77, 0.24, 21.96], [4.37, 4.3, 22.11], [0.22, 6.39, 23.08], [3.03, 6.45, 23.31], [6.12, 8.66, 23.34], [6.1, 4.3, 23.34], [3.04, 2.15, 23.37], [5.86, 2.2, 23.6], [1.71, 4.29, 24.58], [4.31, 8.35, 24.72], [4.87, 4.63, 25.04], [1.35, 8.69, 25.18], [3.24, 2.02, 26.26], [6.09, 2.08, 26.41], [3.02, 4.34, 26.44], [3.05, 8.65, 26.4], [6.14, 6.55, 26.42], [2.83, 6.55, 26.55], [4.66, 8.56, 27.79], [1.12, 4.18, 27.62], [1.67, 0.18, 28.06], [4.24, 4.42, 28.59], [0.2, 6.56, 29.06], [3.04, 6.74, 29.44], [6.12, 8.68, 29.53], [6.14, 4.32, 29.44], [3.12, 2.01, 29.4], [5.83, 2.06, 29.09], [4.38, 8.6, 30.88], [1.58, 8.53, 31.0], [4.44, 7.9, 45.1], [5.98, 7.32, 44.16], [4.44, 6.35, 43.31], [5.98, 8.55, 42.75], [4.42, 0.7, 41.87], [5.97, 5.92, 40.97], [4.44, 8.1, 40.46], [5.97, 7.26, 39.57], [4.44, 6.46, 38.63], [5.98, 8.63, 38.21], [4.42, 0.73, 37.31], [5.97, 5.99, 36.34], [4.45, 8.18, 35.83], [5.98, 7.34, 34.91], [4.44, 6.45, 34.07], [6.0, 8.61, 33.39], [4.42, 0.86, 32.57], [5.9, 5.61, 31.78], [4.42, 3.54, 45.1], [5.96, 2.96, 44.16], [4.42, 1.99, 43.31], [5.97, 4.19, 42.75], [4.43, 5.06, 41.87], [5.95, 1.56, 40.97], [4.43, 3.74, 40.46], [5.96, 2.9, 39.57], [4.42, 2.1, 38.63], [5.96, 4.28, 38.21], [4.43, 5.12, 37.26], [5.95, 1.57, 36.43], [4.42, 3.74, 35.93], [5.95, 2.85, 35.04], [4.41, 1.98, 34.17], [5.94, 4.22, 33.71], [4.39, 5.07, 32.83], [5.98, 1.79, 31.95], [1.38, 7.9, 45.1], [2.91, 7.32, 44.16], [1.38, 6.35, 43.31], [2.92, 8.55, 42.75], [1.35, 0.7, 41.87], [2.9, 5.92, 40.97], [1.38, 8.1, 40.46], [2.91, 7.26, 39.57], [1.38, 6.46, 38.63], [2.92, 8.63, 38.21], [1.35, 0.73, 37.31], [2.9, 5.99, 36.34], [1.37, 8.18, 35.83], [2.91, 7.34, 34.93], [1.37, 6.46, 34.05], [2.95, 8.59, 33.47], [1.41, 0.86, 32.59], [2.87, 5.48, 31.69], [1.36, 3.54, 45.1], [2.89, 2.96, 44.16], [1.36, 1.99, 43.31], [2.9, 4.19, 42.75], [1.37, 5.06, 41.87], [2.88, 1.56, 40.97], [1.36, 3.74, 40.46], [2.89, 2.9, 39.57], [1.36, 2.1, 38.63], [2.9, 4.28, 38.21], [1.37, 5.12, 37.26], [2.88, 1.57, 36.44], [1.35, 3.73, 35.93], [2.88, 2.84, 35.05], [1.36, 1.99, 34.17], [2.87, 4.2, 33.71], [1.33, 5.07, 32.81], [2.9, 1.97, 31.97]], "largest_force_eV_per_A": 0.055}, "notes_on_the_results": {"warnings": ["BaBiO₃'s bare levels, and so the dipole, are those of its partly filled plane, and may be far from a real surface's. So may the line-up, where the crystals hardly bond."]}, "run_times": ["structure search with the learned potential PET-MAD and D3 (152 atoms): 407 s on 16 vCPUs (AMD EPYC).", "r²SCAN+rVV10 potentials and edges of a bulk crystal in our DFT code (10 atoms): 6 s on 16 vCPUs (Intel Xeon).", "HSE06 band edges of a bulk crystal in our DFT code (10 atoms): 16 s on 16 vCPUs (AMD EPYC).", "r²SCAN+rVV10 relaxation of a slab in our DFT code, 5 runs (72 to 152 atoms): 78 to 655 s each on 16 vCPUs (Intel Xeon).", "r²SCAN+rVV10 single point of a slab in our DFT code (152 atoms): 429 s on 60 vCPUs (Intel Xeon).", "r²SCAN+rVV10 single point of a slab in our DFT code, 4 runs (72 to 152 atoms): 59 to 638 s each on 16 vCPUs (Intel Xeon)."]}